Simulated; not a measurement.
{"formula": "LiSr3TcO6", "space_group": "R-3c", "property": "Bader charges", "method": {"name": "r²SCAN, with Bader's analysis of the density", "program": "our DFT code", "known_error": "In our tests on over 100 crystals, our DFT code's and VASP's mean charges of an element differed by 0.01 e in the median, and by about 0.3 e at most, in perchlorates, where our DFT code's match a calculation with all the electrons."}, "notes": ["Sites are numbered by element in the order of the structure's list, and are given only where an element's atoms differ by 0.05 e or more.", "A range is over the atoms of one site, which the magnetic order or its distortion makes unlike.", "A Bader charge is not an oxidation state: in a salt it's usually smaller, and in an alloy it also counts how the atoms share the space.", "Our own script averages the atoms' charges, and gives any maximum of the density on a bond between two like atoms of a non-metal or metalloid to those atoms.", "The remaining notes are on the crystal's structure and ground state.", "r²SCAN can choose the wrong magnetic order, or give one to a crystal that really has none."], "caution": "The crystal's structure or ground state is in some doubt; see the notes after the results.", "structure": {"cell": {"a": 9.673, "c": 11.095}, "sites": [["Li", "6a", 0, 0, 0.25], ["Sr", "18e", 0.3578, 0, 0.25], ["Tc", "6b", 0, 0, 0], ["O", "36f", 0.0216, 0.1739, 0.395]], "relaxed_in": "r²SCAN", "starting_structure": "a guess, made by putting other elements into another crystal's structure, and relaxing or resizing it with learned potentials"}, "values": {"mean_charges_e": {"Li": 0.91, "Sr": 1.59, "Tc": 2.26, "O": -1.32}, "charges_of_unlike_sites_e": {"O": {"from": -1.36, "to": -1.3}}, "mean_basin_volumes_Å3": {"Li": 3.5, "Sr": 16.3, "Tc": 9.4, "O": 14.7}}, "ground_state": {"method": "r²SCAN", "program": "our DFT code", "energy_above_hull_meV_per_atom": 0, "magnetic_order": "antiferromagnetic"}, "notes_on_the_results": {"notes": ["The remaining notes are on the crystal's structure and ground state.", "A distortion to a lower symmetry strains the crystal by up to 1.4% and shifts atoms by up to 0.08 Å, which is averaged out in the structure that is given.", "Without a U, the gap in r²SCAN of a compound with moments on an open d shell can be several times too narrow."]}, "run_times": {"this_property": ["Our DFT code, r²SCAN single point with Bader charges (44 atoms, 64 k-points, spin-polarised): 54 s on 16 vCPUs (AMD EPYC)."]}}